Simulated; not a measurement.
{"formula": "Li2MnSiS4", "space_group": "Pna2_1", "property": "orbital make-up of the electronic states", "method": {"name": "r²SCAN, with Löwdin's projections of the states", "program": "our DFT code", "known_error": "In our tests on 61 crystals, our DFT code and VASP agreed within 0.05 eV on a centre and 1 point on a share nine times in ten, but another choice of orbitals often changes a share by 10 to 60% of itself, and typically moves a centre by 0.1 eV, or by 0.3 for an early metal's d and 0.7 for a metal's p."}, "notes": ["Our DFT code projects the states on free atoms' orbitals, made orthogonal by Löwdin's method, and our own script averages over energy, so counts and shares are approximate.", "A shell's centre is the mean energy of the middle 80% of its filled states, over all its element's atoms, and its marks are the means around their 10% and 90% points. Its count includes its share of the bonds, so a formally empty shell has one too.", "Energies are from the valence-band top, and states are counted down to −12 eV, or −17 for Si 3p and S 3p. A shell may have gaps between its marks, so its centre is a mean and needn't be a level. Weight in a distant band can pull a mark far out, and the centre too.", "The shares of the highest filled and the lowest empty state are means over any states that are degenerate with them. Those within 0.3 eV can differ, since a flatter band nearby can outweigh that state.", "The rest of the states lies in shells that aren't named, such as most elements' outer s, or in no orbital, as between the atoms. Most metals' empty p shells aren't projected on, so their neighbours' counts and shares take in part of that weight.", "The remaining notes are on the crystal's structure and ground state.", "r²SCAN can choose the wrong magnetic order, or give one to a crystal that really has none."], "caution": "The crystal's structure or ground state is in some doubt; see the notes after the results.", "structure": {"cell": {"a": 13.192, "b": 7.808, "c": 6.246}, "sites": [["Li", "4a", 0.0764, 0.2435, 0], ["Li", "4a", 0.1611, 0.999, 0.4941], ["Mn", "4a", 0.1617, 0.49, 0.4926], ["Si", "4a", 0.089, 0.7433, 0.9934], ["S", "4a", 0.0634, 0.2456, 0.6064], ["S", "4a", 0.093, 0.7441, 0.652], ["S", "4a", 0.1625, 0.5171, 0.1055], ["S", "4a", 0.1628, 0.9693, 0.1064]], "relaxed_in": "r²SCAN", "starting_structure": "a guess, made by putting other elements into another crystal's structure, and relaxing or resizing it with learned potentials"}, "values": {"filled_shells": {"Mn 3d": {"electrons_per_atom": 5.3, "centre_eV": -2.18, "lower_mark_eV": -3.6, "upper_mark_eV": -0.4}, "Si 3p": {"electrons_per_atom": 2.2, "centre_eV": null, "lower_mark_eV": null, "upper_mark_eV": -3.1}, "S 3p": {"electrons_per_atom": 5.0, "centre_eV": -2.39, "lower_mark_eV": -4.8, "upper_mark_eV": -0.7}}, "shares_within_0.3_eV_of_the_valence_band_top_percent": {"S 3p": 67, "Mn 3d": 29, "Si 3p": 1, "the rest": 4}, "shares_within_0.3_eV_of_the_conduction_band_bottom_percent": {"Mn 3d": 67, "S 3p": 9, "Si 3p": 3, "the rest": 21}, "shares_of_the_highest_filled_state_percent": {"S 3p": 70, "Mn 3d": 27, "the rest": 3}, "shares_of_the_lowest_empty_state_percent": {"Mn 3d": 56, "S 3p": 12, "Si 3p": 6, "the rest": 27}}, "ground_state": {"method": "r²SCAN", "program": "our DFT code", "energy_above_hull_meV_per_atom": 0, "magnetic_order": "antiferromagnetic"}, "notes_on_the_results": {"notes": ["Part of Si 3p lies far down, among the s bands, which pull its lower mark down to −12.4 eV, and can pull its centre too, which comes out at −6.83 eV, so neither is given as a value.", "The remaining notes are on the crystal's structure and ground state.", "Without a U, the gap in r²SCAN of a compound with moments on an open d shell can be several times too narrow."]}, "run_times": {"this_property": ["Our DFT code, r²SCAN single point with density of states (64 atoms, 3×3×3 k-mesh, 180-point k-mesh for the density of states, spin-polarised): 40 min on 16 vCPUs (Intel Xeon)."]}}